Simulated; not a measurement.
{"property": "local vibrational modes of a defect", "host": "polar orthorhombic HfO₂", "formula": "HfO2", "defect": "C on a site of O paired with N on a site of O", "symbol": "C_O–N_O", "charge": "0", "space_group_of_the_host": "Pca2_1", "series": ["Local modes of C on a site of O paired with another defect, in polar orthorhombic HfO₂", "Local modes of C_O–N_O in polar orthorhombic HfO₂, by charge", "Local modes of C_O–N_O(0) across hosts"], "method": "Every value is calculated by DFT, and not measured, in the plane-wave PAW program VASP 6.6.1, and is in the meta-GGA r²SCAN unless it's under another method's name. The cell has 96 sites, on the lattice of r²SCAN in our DFT code, with one mean-value k-point, a cutoff of 500 eV and the PAW files C_GW_new, Hf_sv_GW, N_GW_new and O_GW_new. Each run began with a rough one in PBEsol. The form and spin that it starts from were the lowest at this charge in HSE06, in a search of many sites, shapes and spins in our DFT code, on an earlier build, in which this charge is stable for some Fermi levels. That leaves out states whose carrier spreads into the host's bands. Such a search misses a lower form in about 4% of cases. r²SCAN relaxed that start, and moved each light atom (N#2 and C#1) by ±0.02 Å along three axes. The other force constants began as the perfect supercell's in r²SCAN, with guessed springs for new bonds. Those that a local mode needs were then calculated, by further moves along it, until at least 95% of it lay along calculated moves. That analysis is by our own code. To compare methods, the screened hybrid HSE06 and the GGAs PBEsol and RPBE were each set to relax the defect in that cell, and to move it there along the highest of those modes, up to three (only the highest of a degenerate set), allowing for a small change in their shape. All keep that one lattice. Each method's own would change its values. There is no dispersion term, spin–orbit coupling, temperature or zero-point expansion of the lattice.", "lab_check": "For modes of heavier atoms, r²SCAN passed a check against 45 measured lines in semiconductors, with none in an oxide. It found no mode for one. Its harmonic values of the rest were 2.0% off on average and 9% at worst, and its changes between defects in one host were 8% off, with the right sign in 269 of the 270 that were over 3%. HSE06 was about 2% off, and PBEsol and RPBE 3 to 4% too low. Over both H and heavier atoms, 45 isotope shifts were 4.6% off. Most of the measured lines were read in abstracts, reviews and tables, and no mode in a gap of the host's bands was among them.", "known_error": "In 95 defects in oxides, nitrides and other crystals with wide gaps, a cell of about twice this size changed local modes by 0.5% on average and 2.6% at most, but for one that relaxed otherwise. A 2×2×2 k-mesh changed those of about 120 defects by 0.2% on average and 3% at most. Harder PAW files at 950 eV changed 115 defects' modes by 0.5% on average and 7% at most. Moving every atom changed three defects' by at most 0.2%. A mode near a band's edge can count as local in one cell and not in another, and one can be missed if it's weakly localised, above all in a gap, or if it lies mostly on a displaced neighbour. Under 1,000 cm⁻¹ HSE06's values, which come from its forces, are now and then rough. ", "definitions": "A local mode here lies outside the perfect crystal's phonon bands (over 1% above their top, or in a gap and 2.5% clear of them), and has at least 30% of its kinetic energy on the light atoms and their neighbours. The defect's other atoms may have modes of their own, which are given apart, and only where they were calculated and lie over 2% above the bands. The point group is that of the atoms within about 3 Å of the defect, to 0.05 Å. Modes that it makes degenerate are given as one, at their mean, since the cell's shape and its k-points can split them, and can lower the point group too. Wavenumbers are harmonic unless they're called anharmonic, and are for each element's commonest isotope. Whether a mode shows in infrared absorption or Raman scattering isn't calculated. A light atom's force constants and own wavenumbers are with every other atom held, along its three principal axes, and aren't lines of a spectrum. Its quartiles are those of the wavenumbers among which its kinetic energy along that axis is shared once all atoms move. Inside the host's bands these are rough, since they rest mostly on the perfect crystal's force constants, and are no sharp lines. A small v is a vacancy.", "structure_in_r²SCAN": {"shape": "One C lies 0.58 Å from a 4-fold site of O, with 1 N at 1.46 Å, 4 Hf at 2.17 to 2.58 Å and 4 O at 2.58 to 2.80 Å. One N lies 0.52 Å from a 4-fold site of O, with 1 C at 1.46 Å, 4 Hf at 2.14 to 2.50 Å and 2 O at 2.71 Å. Those two atoms are 1.46 Å apart.", "point_group": "C1", "atoms_Å": {"C#1": "0.000 0.000 0.000", "N#2": "0.116 0.054 1.450", "Hf#3": "1.781 -1.044 0.679", "Hf#4": "-1.246 1.604 0.804", "Hf#5": "-1.352 -0.875 -1.726", "Hf#6": "1.254 1.401 3.104", "Hf#7": "-1.416 -0.929 3.163", "O#8": "0.670 2.493 0.017", "Hf#9": "1.245 1.483 -1.712", "O#10": "-1.908 -1.910 0.035"}, "largest_force_left_eV/Å": 0.009}, "electrons_in_r²SCAN": {"net_spin_μB": 1, "moments_in_the_atoms'_spheres_μB": {"C#1": 0.33, "N#2": 0.09, "Hf#5": 0.09, "Hf#9": 0.06}, "least_gap_within_one_spin_at_the_k_point_eV": 2.02, "energies_of_other_net_spins_above_it_unrelaxed_eV": {"3 μB": 3.27}}, "top_of_the_host's_phonon_bands_in_r²SCAN": "786 cm⁻¹, from the force constants of a perfect cell of 144 sites. Those lack the long-range field of the longest longitudinal optical waves, which may lie higher, or in a gap. Without that field a gap among the optical bands can also close, and a mode in it then isn't listed.", "local_modes": [{"r²SCAN_wavenumber_cm⁻¹": 979, "degeneracy": 1, "lies": "25% above the host's phonon bands", "motion": "It mainly stretches N#2–C#1.", "shares_of_its_kinetic_energy": {"C#1": 0.57, "N#2": 0.42}, "moves_for_a_longest_of_1": {"C#1": "-0.17 -0.10 -0.98", "N#2": "0.03 0.06 0.79"}, "changes_of_bonds_with_those_moves": {"C#1–N#2": 1.79, "N#2–Hf#3": 0.31, "N#2–Hf#4": 0.22, "N#2–Hf#6": -0.59, "N#2–Hf#7": -0.5, "C#1–Hf#3": 0.41, "C#1–Hf#4": 0.34, "C#1–Hf#5": -0.86, "C#1–O#8": 0.18, "C#1–Hf#9": -0.51, "C#1–O#10": -0.17}, "isotopes_in_r²SCAN": [{"change": "¹⁵N in place of ¹⁴N at N#2", "wavenumber_cm⁻¹": 966, "shift_cm⁻¹": -13.7}, {"change": "¹³C in place of ¹²C at C#1", "wavenumber_cm⁻¹": 958, "shift_cm⁻¹": -21.5}], "by_method_cm⁻¹": {"r²SCAN": 979, "HSE06": 1026, "PBEsol": 1011, "RPBE": 986}, "methods'_range_as_%_of_their_mean": 4.7}], "light_atoms_in_r²SCAN": [{"atom": "N#2", "neighbours_Å": {"C#1": 1.456, "Hf#3": 2.138, "Hf#4": 2.162, "Hf#6": 2.418, "Hf#7": 2.5}, "principal_axes": [{"axis": "-0.21 0.25 0.94", "force_constant_eV/Å²": 25.4, "own_wavenumber_cm⁻¹": 702, "quartiles_cm⁻¹": [330, 630, 980]}, {"axis": "0.78 -0.54 0.32", "force_constant_eV/Å²": 22.0, "own_wavenumber_cm⁻¹": 654, "quartiles_cm⁻¹": [590, 680, 700]}, {"axis": "0.59 0.80 -0.08", "force_constant_eV/Å²": 7.11, "own_wavenumber_cm⁻¹": 372, "quartiles_cm⁻¹": [250, 330, 420]}]}, {"atom": "C#1", "neighbours_Å": {"N#2": 1.456, "Hf#3": 2.173, "Hf#4": 2.185, "Hf#5": 2.361, "O#8": 2.582, "Hf#9": 2.585, "O#10": 2.7}, "principal_axes": [{"axis": "0.28 0.08 0.96", "force_constant_eV/Å²": 27.2, "own_wavenumber_cm⁻¹": 785, "quartiles_cm⁻¹": [370, 980, 980]}, {"axis": "0.75 -0.64 -0.17", "force_constant_eV/Å²": 21.8, "own_wavenumber_cm⁻¹": 703, "quartiles_cm⁻¹": [690, 710, 750]}, {"axis": "0.60 0.76 -0.24", "force_constant_eV/Å²": 9.66, "own_wavenumber_cm⁻¹": 468, "quartiles_cm⁻¹": [340, 470, 540]}]}], "bonds_by_method_Å": {"C#1–N#2": {"r²SCAN": 1.456, "HSE06": 1.446, "PBEsol": 1.442, "RPBE": 1.456}}, "host_crystal": {"primitive_cell_Å": ["0.0000 5.0301 0.0000", "0.0000 0.0000 5.0588", "5.2461 0.0000 0.0000"], "supercell_matrices": {"96 sites": [[0, 0, 2], [1, 2, 0], [-2, 0, 1]]}}, "run_times": ["r²SCAN relaxation, force constants and local modes, in VASP, in the small cell (96 atoms): 3,061 s on 32 vCPUs (AMD EPYC).", "HSE06 relaxation and displacements, in VASP, in the small cell (96 atoms): 7,878 s on 32 vCPUs (AMD EPYC).", "PBEsol relaxation and displacements, in VASP, in the small cell (96 atoms): 1,112 s on 32 vCPUs (AMD EPYC).", "RPBE relaxation and displacements, in VASP, in the small cell (96 atoms): 1,443 s on 32 vCPUs (Intel Xeon).", "r²SCAN single point at another spin, in VASP, in the small cell (96 atoms): 164 s on 32 vCPUs (Intel Xeon)."]}